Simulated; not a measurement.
{"title": "Diffusion of Al through Ti₅Si₃, as an interstitial", "series": ["Al in silicides, between the sites", "Guests in Ti₅Si₃, between the sites"], "method": "Plane-wave PAW DFT in our DFT code, in a neutral periodic cell of the ideal crystal, of fixed size, at 0 K, with no zero-point energy or spin–orbit coupling. The learned potential PET-OMat-S 1.0 proposed starting structures, and gives none of the values. r²SCAN relaxed them with quicker settings: a 2×2×2 k-mesh, a smearing of 0.2 eV, coarser grids, larger cores for a host's late metals, and plane waves that fade out around 390 eV. r²SCAN's energies are single points at those structures, on a 5×5×5 mesh (interpolated from a coarser one) with that cutoff at 390 eV and a search for lower electronic and magnetic states, and are extrapolated from a smearing of 0.1 eV to none. PBEsol, RPBE and optB86b-vdW gave single points on the coarse mesh, with spin only where r²SCAN has moments and with those structures stretched to each one's own lattice, and take r²SCAN's correction for the mesh.", "search": "The potential found 13 forms and tried 67 paths between them. r²SCAN then made 16 relaxations, screened the saddles that could matter by single points, and made 6 climbing-image elastic bands, from bent starts. No saddle's vibrations were calculated. The search lets the guest push out a host atom that stays near, but adds no other defect to the ideal crystal. This is diffusion through the perfect lattice, while in a real film grain boundaries are often much faster.", "definitions": "The migration barrier is the highest saddle of the lowest path found on which the guest can travel without end, over the defect's lowest form. The highest saddle over the guest's own element is the solution energy plus the barrier. The guest comes from face-centred cubic Al. A relaxation volume is by how much the defect would swell the crystal at a fixed shape (which the bulk modulus also assumes), and directions are on the conventional cell's three axes.", "known_errors": "Interstitials' barriers in compounds haven't been checked against measurements. In tests, a final mesh 1.6 times as dense moved 9 barriers by 0.01 eV on average (0.4% of their size, and 0.03 eV at most), and 21 vacancies' formation energies by 0.03 eV on average (1.4% of their size, and 0.13 eV at most). Cells of twice the size moved 14 barriers by 0.09 eV on average (3.0% of their size, and 0.39 eV at most), and 12 vacancies' formation energies by 0.07 eV on average (2.3% of their size, and 0.29 eV at most). VASP in our DFT code's place moved 7 barriers by 0.01 eV on average (0.3% of their size, and 0.02 eV at most), and 4 vacancies' formation energies by 0.01 eV on average (0.3% of their size, and 0.02 eV at most). The search can miss a lower path or form. Of 53 routes that a test searched again, twice as hard and with other potentials, 4 ended with a saddle or a resting form over 0.1 eV lower, and 2 with one that much higher, by up to 23% of the barrier. ", "host": {"name": "Ti₅Si₃", "structure": "Mn₅Si₃ type", "space_group": "P6_3/mcm (193)", "r²SCAN lattice constants, Å": [7.444, 7.444, 5.113], "r²SCAN bulk modulus, GPa": 148, "supercell": "144 sites, at least 12.89 Å from their images", "formation energy, eV per atom": {"r²SCAN": -0.81, "PBEsol": -0.84, "RPBE": -0.75, "optB86b-vdW": -0.78}, "r²SCAN chemical potentials, in eV from the pure elements'": {"Ti-rich": {"Ti": 0.0, "Si": -2.17}, "Si-rich": {"Ti": -1.3, "Si": 0.0}}}, "values": {"migration barrier, eV": {"r²SCAN": 2.2, "PBEsol": 2.05, "RPBE": 2.13, "optB86b-vdW": 2.04}, "solution energy, eV": {"r²SCAN": 0.96, "PBEsol": 0.87, "RPBE": 0.84, "optB86b-vdW": 0.79}, "highest saddle over the guest's own element, eV": {"r²SCAN": 3.16, "PBEsol": 2.92, "RPBE": 2.97, "optB86b-vdW": 2.83}, "directions": "That barrier is for travel along [0 0 1] or any equivalent.", "migration barrier in all three dimensions (an upper bound), eV": {"r²SCAN": 4.13, "PBEsol": 4.11, "RPBE": 3.92, "optB86b-vdW": 4.05}, "with the guest never resting on a host atom's site": {"lowest such form over the lowest of all, eV": {"r²SCAN": 0.56, "PBEsol": 0.45, "RPBE": 0.53, "optB86b-vdW": 0.46}, "migration barrier from that form, eV": {"r²SCAN": 1.64, "PBEsol": 1.6, "RPBE": 1.6, "optB86b-vdW": 1.58}}, "agreement": "r²SCAN, PBEsol, RPBE and optB86b-vdW put the migration barrier from 2.04 to 2.20 eV, a spread of 7% of r²SCAN's value."}, "rates": {"about": "Each is log₁₀ of a rate in s⁻¹, as ν exp(−E/kT) with that functional's energy. ν is 6.6 THz, the frequency in a sine-shaped well of the limiting hop's r²SCAN height, length and mass. That leaves out the entropy and the number of equivalent hops, which can add two or more decades, and an error of 0.1 eV is 0.75 decades at 400 °C.", "one interstitial's passages over the highest saddle": {"100 °C": {"r²SCAN": -17.0, "PBEsol": -14.9, "RPBE": -16.0, "optB86b-vdW": -14.8}, "400 °C": {"r²SCAN": -3.7, "PBEsol": -2.5, "RPBE": -3.1, "optB86b-vdW": -2.5}, "800 °C": {"r²SCAN": 2.5, "PBEsol": 3.2, "RPBE": 2.8, "optB86b-vdW": 3.2}}}, "the lowest form, in r²SCAN": {"form": "The guest is on a site of Si, 0.05 Å from its centre. An atom of Si (3.1 Å from the guest) lies off the sites, 2.4 Å from an atom of Ti.", "guest's nearest atoms' distances, Å": {"Ti": [2.65, 2.65, 2.67, 2.67, 2.69, 2.69, 2.73, 2.87, 2.88], "Si": [2.92, 3.01, 3.09]}, "guest's moment, μB": 0.0, "relaxation volume, Å³": 16.6, "atoms around the guest (x y z from it, Å)": "Ti 2.51 0.82 -0.17; Ti -0.54 2.59 -0.17; Ti -2.33 0.38 1.25; Ti 1.50 -1.83 1.25; Ti 1.49 -1.79 -1.34; Ti -2.30 0.40 -1.34; Ti -1.36 -2.36 -0.07; Ti 0.54 0.93 -2.66; Ti 0.48 0.84 2.71; Si -0.81 -1.40 2.43; Si -0.80 -1.38 -2.55; Si 1.42 2.47 1.21"}, "the highest saddle, in r²SCAN": {"on a hop in which": "the guest moves 2.56 Å", "guest's nearest atoms' distances, Å": {"Ti": [2.33, 2.34, 2.35], "Si": [2.83, 2.87, 2.91]}, "guest's moment, μB": 0.0, "relaxation volume, Å³": 18.0, "atoms around the guest (x y z from it, Å)": "Ti 1.14 2.03 0.00; Ti 1.13 -2.05 0.00; Ti -2.35 -0.02 0.00; Si 2.83 -0.01 0.00; Si -1.46 2.47 0.00; Si -1.46 -2.51 0.00; Ti 1.83 -0.01 2.52; Ti 1.83 -0.01 -2.52; Ti -0.95 1.59 -2.52; Ti -0.95 1.59 2.52; Ti -0.95 -1.63 2.52; Ti -0.95 -1.63 -2.52"}, "path": {"about": "Energies here are r²SCAN's with the quicker settings, over form A, which is the lowest with the final ones. These hops can be repeated without end, and each round advances the guest by 2.56 Å along [0 0 1] on average.", "forms": {"A": {"energy, eV": 0.0, "form": "The guest is on a site of Si, 0.05 Å from its centre. An atom of Si (3.1 Å from the guest) lies off the sites, 2.4 Å from an atom of Ti."}, "B": {"energy, eV": 0.52, "form": "The guest lies off the sites, 2.26 Å from the nearest."}}, "hops": [{"from": "B", "to": "B", "in which": "the guest moves 2.56 Å", "top, eV": 2.12}]}, "run_times": ["r²SCAN relaxation of the perfect supercell, in our DFT code (144 atoms): 132 s on 16 vCPUs (AMD EPYC).", "r²SCAN single points at the full cutoff, on the fine mesh with a search for lower electronic states, and on the coarse mesh, in our DFT code, 7 runs (144 to 145 atoms): 1,320 to 3,309 s each on 32 vCPUs (AMD EPYC).", "single points in PBEsol, RPBE, optB86b-vdW, in our DFT code, 2 runs (144 to 145 atoms): 230 to 6,699 s each on 8 vCPUs (AMD EPYC).", "relaxations of a reference crystal or molecule in each functional, in our DFT code, 8 runs (2 to 16 atoms): 5 to 34 s each on 8 vCPUs (AMD EPYC).", "a search for forms and paths with the learned potential PET-OMat-S 1.0, which only proposes structures (145 atoms): 1,893 s on 8 vCPUs (AMD EPYC).", "a stretch of the search for the lowest path, which is many r²SCAN relaxations and elastic bands, in our DFT code, 4 runs (145 atoms): 5 to 3,806 s each on 16 vCPUs (AMD EPYC, Intel Xeon)."]}